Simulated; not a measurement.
{"formula": "Ag3AsSe4", "space_group": "Pmn2_1", "property": "Bader charges", "method": {"name": "r²SCAN+rVV10, with Bader's analysis of the density", "program": "our DFT code", "known_error": "In our tests on over 100 crystals, our DFT code's and VASP's mean charges of an element differed by 0.01 e in the median, and by about 0.3 e at most, in perchlorates, where our DFT code's match a calculation with all the electrons."}, "notes": ["A Bader charge is not an oxidation state: in a salt it's usually smaller, and in an alloy it also counts how the atoms share the space.", "Our own script averages the atoms' charges, and gives any maximum of the density on a bond between two like atoms of a non-metal or metalloid to those atoms.", "The remaining notes are on the crystal's structure and ground state.", "r²SCAN+rVV10 puts Cu's and Ag's filled d levels too high, so such a compound's gap is typically 0.6 to 1.1 eV too narrow, and can close."], "values": {"mean_charges_e": {"Ag": 0.33, "As": 0.64, "Se": -0.41}, "mean_basin_volumes_Å3": {"Ag": 21.5, "As": 18.0, "Se": 28.5}}, "structure": {"cell": {"a": 7.97, "b": 7.409, "c": 6.664}, "sites": [["Ag", "2a", 0, 0.1627, 0], ["Ag", "4b", 0.2001, 0.2792, 0.3701], ["As", "2a", 0, 0.7996, 0.3993], ["Se", "2a", 0, 0.0755, 0.5756], ["Se", "2a", 0, 0.8132, 0.0466], ["Se", "4b", 0.2354, 0.6292, 0.4978]], "relaxed_in": "r²SCAN+rVV10", "starting_structure": "a guess, made by putting other elements into another crystal's structure, and relaxing or resizing it with learned potentials"}, "ground_state": {"method": "r²SCAN+rVV10", "program": "our DFT code", "energy_above_hull_meV_per_atom": 39, "magnetic_order": "none"}, "notes_on_the_results": {"notes": ["The remaining notes are on the crystal's structure and ground state.", "An estimate puts this formula's other structure higher. It rests on a stored DFT result in our DFT code's r²SCAN, shifted by a fit to the scale of our DFT code's r²SCAN+rVV10. Only the shift depends on a structure that a learned potential relaxed."]}, "run_times": {"this_property": ["Our DFT code, r²SCAN+rVV10 single point with Bader charges (16 atoms, 120 k-points): 35 s on 16 vCPUs (AMD EPYC)."]}}